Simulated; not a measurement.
{"reaction": "VCl4 + SiH2I2 → VCl3I + SiH2ClI", "what": "Exchange of ligands in the gas: Cl on V changes places with I on the Si of SiH2I2.", "about": "One reaction of two uncharged molecules in the gas. The first is a precursor for atomic layer or chemical vapour deposition, a fragment of one or the product of its earlier exchanges, and the other a co-reactant, etchant, by-product or radical that it may meet. Such reactions run where doses overlap, and are only analogues of those on a surface. The reaction was listed by rule, so the same pair may react faster in another way, and its molecules may never have been made. Each is taken as a monomer, though some, such as BH3 and many of Al's, dimerise. Formulas show which atoms are joined, and no multiple bonds.", "method": {"program": "PySCF 2.15.1, in Gaussian basis sets with density fitting. Elements beyond Kr have scalar-relativistic core potentials, and lighter ones no relativity.", "search": "The learned potential OrbMol-v2 searched each molecule's shapes, conformers and spins. It sought the path from random guesses with the bonds half made, and by drawing the free molecules together, and followed each saddle down on both sides. Isomers of one complex are taken to interconvert freely.", "structures": "The lowest few forms of each molecule and the lowest path's saddles were relaxed in ωB97X-D3(BJ), in def2-TZVP with def2-SVP on C and H. So were that path's intermediates, and the reactants' complex and the deepest one where the potential binds them by over 34 kJ/mol, in one whole spin. That functional also gave the harmonic vibrations (by finite differences), the dipoles, the Mayer bond orders and the Hirshfeld charges, whose free atoms are spherical, spin-restricted Hartree–Fock ones.", "energies": "Single points on those structures in def2-TZVPD, with no counterpoise correction. ωB97M-V is the main method, and each molecule has the spin that is lowest in it. Open shells are unrestricted, and so is a singlet saddle, pair's complex or molecule with a partly filled d shell, where ωB97X-D3(BJ) finds that lower. Those states were tested for stability only in that functional, from which the others start. The d⁰ molecules of Cr, Ru and Os were tested too, unless a doubt says otherwise, but are taken as open shells only where all four functionals prefer that by 8 kJ/mol or more, since exact exchange favours it. Other singlet molecules are restricted and untested. r²SCAN has no exact exchange, and usually puts barriers too low. Spin–orbit coupling is left out, but for the levels of free O, OH and halogen atoms, which are from separate first-order PBE0 runs in our DFT code.", "CCSD(T)": "On restricted Hartree–Fock orbitals with a frozen core, in def2-TZVPP, plus MP2's change on going to def2-QZVPP. It isn't extrapolated to a complete basis. Transition metals' outer s and p shells, and the d shells of Ga to Br and In to I, are correlated in these valence bases with no counterpoise correction, which overbinds their saddles and complexes (by up to 26 kJ/mol, or 39%, in a few tests in MP2).", "thermal_terms": "Ideal gases at 1 bar, of rigid rotors with unscaled harmonic vibrations, each in one conformer. The entropy of modes under about 100 cm⁻¹ is damped by Grimme's formula. All the methods share these terms.", "rates": "Transition-state theory from the free reactants over each saddle, with Eckart's tunnelling. That is in series with their meeting, as hard spheres 5 Å across, and with the products' parting, by detailed balance with such a meeting (or for a single product, with its falling apart at kT/h). They're forward rates, in the limit of high pressure, with any complex in a steady state. An error of 10 kJ/mol changes one eightfold at 300 °C. The shared entropies' error can be tenfold too, and isn't in the spread."}, "known_errors": ["Against measurements on small molecules, ωB97M-V missed three of our five marks. Its reaction enthalpies are off by 7 kJ/mol on average (8%) in 27 cases with no transition metal, which passed, and by 20 (24%) in 14 with one, which missed. Its 16 rates of abstraction are off threefold on average, which passed. Its 12 other rates are off twentyfold, and their changes between like cases by 106%, which missed. The worst are its only two of transition metals: Ti(NMe2)4 with NH3 is ten million times too slow, for no known reason, and Fe(CO)4 with H2, which changes spin, 20,000 times too fast. Its 20 activation energies are off by 7 kJ/mol (42%), which missed. In that order CCSD(T), which lacks that Ti case, is off by 6%, 16%, elevenfold, eightfold and 21%. Four more cases have no calculated rate. Nearly all the rates are of silanes and germanes, and none is of Mo, W, Ru, Rh or Ir, nor of an exchange between centres, a silylation, an addition to an oxo or a transfer of O.", "In 47 random cases with a rate, most of them small, a separate search from other random starts gave one over ten times higher in 1 (2%), by 300,000 times, and over ten times lower in 2.", "DFT refines only the potential's lowest saddle for a stage, unless that fails. "], "molecules": {"VCl4": {"spin": "doublet", "reacting_bonds": ["V–Cl 2.12 Å, order 1.20"], "charges_e": ["V +0.34"], "dipole_D": 0.0, "symmetry_number": 12}, "SiH2I2": {"spin": "singlet", "reacting_bonds": ["Si–I 2.41 Å, order 1.18"], "charges_e": ["Si +0.24"], "dipole_D": 0.84, "symmetry_number": 2}, "VCl3I": {"spin": "doublet", "reacting_bonds": ["V–I 2.46 Å, order 1.32"], "charges_e": ["V +0.28"], "dipole_D": 0.56, "symmetry_number": 3}, "SiH2ClI": {"spin": "singlet", "reacting_bonds": ["Si–Cl 2.04 Å, order 1.18"], "charges_e": ["Si +0.30"], "dipole_D": 1.06, "symmetry_number": 1}}, "reaction_enthalpy_at_298_K_kJ_mol": {"ωB97M-V": -9.5, "PW6B95-D3(BJ)": -13.2, "PBE0-D3(BJ)": -10.3, "r²SCAN-D4": -12.3, "CCSD(T)": -16.7, "range": "7.2 kJ/mol, 58% of their mean size", "signs": "agree"}, "of_which_zero_point_kJ_mol": 0.5, "reaction_entropy_at_298_K_J_mol_K": 16.3, "ωB97M-V_reaction_free_energy_at_1_bar_kJ_mol": {"100 °C": -15.5, "200 °C": -17.0, "300 °C": -18.4, "400 °C": -19.8}, "paths": [{"whole_spin": "doublet", "tries": 216, "path": "The lowest found. A lower one may exist.", "stages": [{"saddle_between": "the reactants' complex and the products' complex, by descents in DFT", "imaginary_mode_cm-1": "119i", "enthalpy_over_the_free_reactants_at_298_K_kJ_mol": {"ωB97M-V": 96.3, "PW6B95-D3(BJ)": 78.3, "PBE0-D3(BJ)": 80.2, "r²SCAN-D4": 87.7, "range": "18.0 kJ/mol, 21% of their mean size", "signs": "agree"}, "of_which_zero_point_kJ_mol": 2.8, "entropy_at_298_K_J_mol_K": -171.4, "parting": ["V–Cl 2.48 Å, order 0.55", "Si–I 2.69 Å, order 0.65"], "forming": ["V–I 2.57 Å, order 0.94", "Si–Cl 2.28 Å, order 0.72"], "charge_on_the_first_reactants_atoms_e": -0.12, "spin_on_them": 1.02, "structure_Å": "V 0.00 0.00 0.00; Cl -1.91 -0.93 0.19; Cl 0.50 -0.02 2.11; Cl -0.65 0.52 -2.34; Cl 1.71 -1.01 -0.72; I 0.21 2.56 -0.04; Si 0.25 2.58 -2.73; H -0.52 2.53 -3.99; H 1.66 2.16 -2.85; I 0.26 5.05 -2.56"}]}], "rates": {"°C": [100, 200, 300, 400], "log10_rate_constant_cm3_per_molecule_and_s": {"ωB97M-V": [-28.9, -26.0, -24.0, -22.6], "PW6B95-D3(BJ)": [-26.4, -24.0, -22.3, -21.2], "PBE0-D3(BJ)": [-26.7, -24.2, -22.5, -21.3], "r²SCAN-D4": [-27.7, -25.0, -23.2, -21.9], "range": [2.5, 2.0, 1.7, 1.4]}, "ωB97M-V_log10_chance_per_collision": [-19.2, -16.3, -14.4, -13.0], "ωB97M-V_limited_at_300_°C_by": "a saddle", "ωB97M-V_tunnelling_factor_at_the_highest_saddle": [1.0, 1.0, 1.0, 1.0]}, "run_times": ["search over shapes, conformers and spins, with the learned potential OrbMol-v2, 4 runs (5 atoms): 13 to 15 s each on 4 vCPUs (AMD EPYC, Intel Xeon).", "ωB97X-D3(BJ) relaxations and vibrations, and single points in four functionals, in PySCF, 2 runs (5 atoms): 1,473 to 1,544 s each on 16 vCPUs (AMD EPYC).", "ωB97X-D3(BJ) relaxations and vibrations, and single points in four functionals, in PySCF, 2 runs (5 atoms): 95 to 118 s each on 4 vCPUs (AMD EPYC).", "search for a reaction's path, with the learned potential OrbMol-v2, 2 runs (10 atoms): 200 to 421 s each on 16 vCPUs (AMD EPYC).", "ωB97X-D3(BJ) saddle search and vibrations, and single points in four functionals, in PySCF (10 atoms): 10,360 s on 16 vCPUs (AMD EPYC).", "CCSD(T) in a triple-zeta basis, and MP2 in that and a quadruple-zeta one, in PySCF, 2 runs (5 atoms): 1,259 to 4,521 s each on 16 vCPUs (AMD EPYC, Intel Xeon).", "CCSD(T) in a triple-zeta basis, and MP2 in that and a quadruple-zeta one, in PySCF (5 atoms): 122 s on 8 vCPUs (AMD EPYC).", "CCSD(T) in a triple-zeta basis, and MP2 in that and a quadruple-zeta one, in PySCF (5 atoms): 82 s on 4 vCPUs (AMD EPYC)."]}